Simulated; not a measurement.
{"title": "Native point defects in CaSi2", "crystal": {"formula": "CaSi2", "structure": "space group R-3m", "space group": "R-3m (166)", "r²SCAN conventional cell's edges in Å, and its angles": [3.869, 3.869, 30.319, 90.0, 90.0, 120.0]}, "method": "Plane-wave PAW DFT in our DFT code, in a periodic cell of 96 sites, at the perfect crystal's lattice at 0 K, with no spin–orbit coupling or zero-point energy. The learned potential PET-MAD proposed the starting structures, and gives none of the values. Structures and vibrations are r²SCAN's, without spin, with 0.25 eV of Gaussian smearing and k-points about 0.23 Å⁻¹ apart. Energies are single points on an interpolated mesh that is three times as fine, extrapolated from 0.15 eV of smearing to none, each with a search for lower electronic and magnetic states at 0.41 Å⁻¹. PBEsol and RPBE take those structures, scaled to their own volumes of the crystal. The smooth cutoff's middle is 360 eV in r²SCAN and 360 eV in the others. Each energy is corrected to zero pressure, by r²SCAN's stress and bulk modulus. The vibrations of 3 higher forms were run separately, in 5 minutes on an H100, and aren't among its listed runs.", "lab_check": "This method missed its lab check. The main method differed from the measured values of 12 energies of vacancies' formation and migration by 12% on average; 5 elements' activation energies of self-diffusion by 3% on average; 5 elements' diffusion coefficients at high temperatures by a factor of 6.9 on average (all too low); 7 tracers' activation energies in compounds by 27% on average (5 too high); and 4 tracers' diffusion coefficients in compounds by a factor of 110 on average (all too low). Those are in Al, Co, Cu, Mo, MoSi2, Ni2Si, Ni3Al, NiAl, TiAl and W, and we found no firm value for Ru, Rh or Ir. Only the compounds' tracers were outside our limits. Compounds were taken as exactly stoichiometric, though a slight excess of one element can move their energies by more than these misses.", "our_tests": "In r²SCAN, in five or six crystals of high symmetry, cells of over twice the size moved 24 single defects' formation energies by 2% on average (0.13 eV at most), and 10 vacancies' barriers by 2% (0.08 eV). One of those cells' 9 searches for an interstitial missed its lowest form, by 0.2 eV. Denser k-points moved such energies by under 1% on average, and prefactors by up to threefold. A second search, on another potential, repeated 20 of 20 defects' barriers, and VASP's single points differed on 13 by under 1% on average (0.04 eV at most). A search can still miss a lower form or route. ", "about": "Defects are dilute and in equilibrium, which a real film may be far from at 400 °C or less. All methods take their entropies from r²SCAN's classical harmonic vibrations, with any under 1.0 THz raised to that, and with an even thermal expansion to first order. Electrons' and spins' entropies are left out. A compound's formation energies are effective ones: the slope of the Arrhenius plot of a defect's number at 300 °C, at a fixed composition, which is about zero for the defect that holds an excess. An excess of either element is held in solution, though a real crystal may shed it as another phase. Lengths are in Å, volumes in Å³, charges in e and moments in μB. Directions have three indices. Bader charges are rough, and are left out where the program found their basins unstable.", "search": "Each unlike site's vacancy or antisite was shaken, and an extra atom was tried in the holes and as dumbbells. DFT relaxed the lowest few of each. A compound's vacancy may fall lower by taking in an atom of the other element, which isn't sought here.", "supercell": [[0.0, -8.9353, 10.1064], [-7.7382, -4.4676, -10.1064], [7.7382, -4.4676, -10.1064]], "perfect crystal, in r²SCAN": {"Si": {"mean Bader charge": -0.68, "mean Bader volume": 25.48}, "Ca": {"mean Bader charge": 1.35, "mean Bader volume": 14.6}}, "sets of far-apart defects that keep the composition, eV": {"the vacancies of one formula unit": {"r²SCAN": 2.96, "PBEsol": 3.19, "RPBE": 2.44}, "one antisite of each kind": {"r²SCAN": 5.96, "PBEsol": 5.33, "RPBE": 5.31}, "Ca's vacancy and interstitial": {"r²SCAN": 4.95, "PBEsol": 4.64, "RPBE": 4.54}, "Si's vacancy and interstitial": {"r²SCAN": 3.4, "PBEsol": 2.81, "RPBE": 2.85}}, "defects": [{"defect": "Ca vacancy", "stoichiometric": {"effective formation energy, eV": {"r²SCAN": 0.99, "PBEsol": 1.04, "RPBE": 0.81}, "log10 of its share of the sites at 400 °C": {"r²SCAN": -6.9, "PBEsol": -7.6, "RPBE": -5.6}}, "0.2 at.% more Ca": {"effective formation energy, eV": {"r²SCAN": 2.96, "PBEsol": 3.19, "RPBE": 2.44}, "log10 of its share of the sites at 400 °C": {"r²SCAN": -15.8, "PBEsol": -17.5, "RPBE": -11.9}}, "0.2 at.% more Si": {"effective formation energy, eV": {"r²SCAN": 0.0, "PBEsol": 0.19, "RPBE": 0.0}, "log10 of its share of the sites at 400 °C": {"r²SCAN": -2.5, "PBEsol": -4.0, "RPBE": -2.5}}, "r²SCAN relaxation volume": -2.1, "in r²SCAN": {"parts": [{"part": "Ca vacancy", "neighbours": {"Si": "3 at 2.97, 1 at 3.03, 3 at 3.11, 3 at 3.62"}, "neighbours in the perfect cell": {"Si": "3 at 3.01, 4 at 3.10, 3 at 3.61"}, "neighbours' mean Bader charges": {"Si": -0.54}}]}, "structure": {"elements, in order": "Si64Ca31", "positions": [[1.9345, -5.5846, -0.4146], [1.9346, -5.5846, -9.6996], [1.9345, -14.5198, -4.5676], [-5.8037, -10.0522, -5.4598], [0.01, -2.2163, -0.4075], [-0.0006, -11.1691, 0.4029], [-0.007, -11.1608, -4.5767], [0.0034, -11.1688, -15.6503], [5.8113, -12.2816, -0.3963], [-1.9534, -7.8293, 0.4328], [-1.94, -7.8215, -4.5927], [-1.9332, -7.8176, -15.6272], [-1.9245, -10.0697, -10.514], [5.804, -5.5842, -9.7035], [-1.9239, -10.0504, 5.5297], [-1.936, -10.0553, -5.544], [3.8893, -8.9353, -0.4074], [3.8688, -8.9358, -9.7035], [-3.8654, -4.4778, -4.5767], [-3.8671, -13.4002, -5.5439], [-3.8792, -6.6839, -10.5139], [3.8696, -11.169, 0.4029], [3.876, -11.1608, -4.5768], [-3.8726, -6.7012, -5.5439], [-5.8036, -12.2497, -0.4303], [1.9345, -7.8245, 0.3892], [1.9345, -7.8182, -4.5765], [1.9345, -7.8198, -15.6223], [1.9345, -10.0611, -10.5027], [-5.8037, -5.5628, -9.6736], [1.9345, -10.046, 5.5137], [1.9345, -10.0538, -5.5208], [0.0316, -13.4212, -10.5368], [-0.0054, -4.4647, 0.3891], [0.0001, -4.4677, -4.5766], [-0.0013, -13.4022, -5.5159], [0.0015, -6.7005, -10.5151], [0.0051, -15.6339, -9.6828], [-0.0053, -6.7045, 5.5246], [-0.0005, -6.7017, -5.5271], [-1.9423, -12.2816, -0.3963], [-1.9156, -12.2969, -9.6736], [5.8091, -7.8215, -4.5927], [-1.936, -3.3499, -5.5208], [-1.9448, -5.6021, -0.4076], [-1.9349, -5.5842, -9.7035], [-1.9452, -14.518, -4.5768], [5.805, -10.0553, -5.5439], [-3.9006, -8.9534, -0.4303], [-3.8639, -8.9322, -9.7173], [3.8689, -4.4677, -4.5765], [3.8704, -13.4022, -5.5159], [3.8676, -6.7006, -10.5151], [-3.8742, -11.1661, 0.4236], [-3.8639, -11.1721, -4.5819], [3.8695, -6.7018, -5.5271], [1.9345, -12.2878, -0.4087], [1.9346, -12.2918, -9.6828], [-5.8037, -7.8124, -4.5818], [1.9345, -3.3502, -5.5271], [-0.0202, -8.9353, -0.4075], [0.0001, -8.9358, -9.7036], [-0.0038, -8.9455, -14.6832], [-0.0021, -8.9326, 4.5625], [1.9345, -14.5198, -7.6642], [0.0422, -11.2343, -12.5475], [0.0045, -11.171, -7.671], [-1.938, -7.8203, -12.5332], [-1.932, -7.8169, -7.6814], [-2.0121, -10.0562, -2.4411], [-1.9384, -10.0552, 2.4355], [-3.9044, -13.3338, -2.4413], [-3.8685, -4.4628, -7.671], [-3.9114, -6.7666, -2.4412], [3.8646, -11.171, -7.671], [1.9345, -7.8335, -12.5345], [1.9345, -7.8207, -7.6725], [1.9346, -10.0483, -2.4268], [1.9345, -10.0552, 2.425], [-0.0131, -13.3953, -2.428], [-0.002, -4.4665, -7.6725], [-0.01, -6.7072, -2.436], [0.013, -6.694, 2.4361], [-1.9312, -3.3527, -2.4269], [5.801, -7.8169, -7.6814], [5.8812, -10.0562, -2.4412], [-1.9306, -14.5228, -7.671], [3.8822, -13.3954, -2.428], [3.8711, -4.4665, -7.6725], [3.879, -6.7072, -2.436], [-3.882, -11.1617, -7.6704], [1.9346, -3.3393, -2.436], [-5.8037, -7.8334, -7.6704], [0.0352, -8.8661, 7.6653], [-0.0006, -8.9304, -17.7774]]}}, {"defect": "Si vacancy", "stoichiometric": {"effective formation energy, eV": {"r²SCAN": 0.99, "PBEsol": 1.08, "RPBE": 0.81}, "log10 of its share of the sites at 400 °C": {"r²SCAN": -6.6, "PBEsol": -7.2, "RPBE": -5.3}}, "0.2 at.% more Ca": {"effective formation energy, eV": {"r²SCAN": 0.0, "PBEsol": 0.0, "RPBE": 0.0}, "log10 of its share of the sites at 400 °C": {"r²SCAN": -2.2, "PBEsol": -2.2, "RPBE": -2.2}}, "0.2 at.% more Si": {"effective formation energy, eV": {"r²SCAN": 1.48, "PBEsol": 1.5, "RPBE": 1.22}, "log10 of its share of the sites at 400 °C": {"r²SCAN": -8.9, "PBEsol": -9.0, "RPBE": -6.9}}, "r²SCAN relaxation volume": -8.9, "in r²SCAN": {"parts": [{"part": "Si vacancy", "site's multiplicity and symmetry": "6, 3m", "neighbours": {"Si": "3 at 2.10"}, "neighbours in the perfect cell": {"Si": "3 at 2.38"}, "neighbours' mean Bader charges": {"Si": -0.78}}]}, "structure": {"elements, in order": "Si63Ca32", "positions": [[1.9346, -5.5849, -9.6934], [1.9346, -14.5198, -4.5816], [-5.8036, -10.0522, -5.5424], [-0.0298, -2.2625, -0.3511], [-0.0151, -11.1821, 0.4031], [-0.003, -11.1635, -4.5818], [-0.0011, -11.1782, -15.643], [5.8055, -12.2848, -0.4014], [-1.9315, -7.8164, 0.3798], [-1.9295, -7.8155, -4.5796], [-1.944, -7.8237, -15.6226], [-1.9443, -10.012, -10.4575], [5.8, -5.5648, -9.7033], [-1.9281, -10.0523, 5.5243], [-1.942, -10.0467, -5.5364], [3.8293, -8.9463, -0.3511], [3.8504, -8.9416, -9.7028], [-3.8656, -4.4733, -4.5819], [-3.8778, -13.399, -5.5366], [-3.8395, -6.73, -10.4577], [3.884, -11.1821, 0.4031], [3.8723, -11.1633, -4.5817], [-3.868, -6.711, -5.5365], [-5.8039, -12.2847, -0.4123], [1.9344, -7.6039, 0.1531], [1.9345, -7.7971, -4.5678], [1.9347, -7.8214, -15.633], [1.9346, -10.0541, -10.5078], [-5.8038, -5.5885, -9.7265], [1.9345, -10.0582, 5.5267], [1.9346, -10.0414, -5.5158], [0.0015, -13.4035, -10.5187], [0.1846, -4.5739, 0.1546], [0.0184, -4.478, -4.568], [-0.0026, -13.4015, -5.5266], [-0.0009, -6.702, -10.503], [0.0002, -15.6364, -9.7031], [0.0007, -6.7013, 5.5151], [-0.0085, -6.7062, -5.5299], [-1.9365, -12.2849, -0.4013], [-1.9376, -12.2839, -9.7267], [5.7986, -7.8155, -4.5796], [-1.9252, -3.3561, -5.5162], [-1.9246, -5.5445, -0.3512], [-1.9309, -5.5649, -9.7033], [-1.9413, -14.5199, -4.5821], [5.8112, -10.0467, -5.5364], [-3.8706, -8.9361, -0.4122], [-4.0539, -9.0418, -9.9522], [3.8508, -4.4782, -4.5681], [3.8717, -13.4012, -5.5266], [3.8701, -6.7019, -10.5032], [-3.8696, -11.169, 0.4033], [-3.8696, -11.1687, -4.5913], [3.8775, -6.7063, -5.5299], [1.9344, -12.2855, -0.3966], [1.9346, -12.2861, -9.7032], [-5.8037, -7.8189, -4.5914], [1.9347, -3.3411, -5.5302], [0.0396, -8.9465, -0.3509], [0.019, -8.9418, -9.7028], [-0.0035, -8.9406, -14.6883], [0.0086, -8.9316, 4.5697], [-5.8037, -10.0523, -2.4472], [1.9345, -14.5198, -7.6746], [-0.0209, -11.1586, -12.5234], [-0.0063, -11.1635, -7.6802], [-1.9719, -7.8398, -12.5136], [-2.0042, -7.8585, -7.7693], [-1.915, -10.0392, -2.4168], [-1.9265, -10.0494, 2.4258], [-3.8706, -13.4262, -2.417], [-3.8675, -4.4761, -7.6802], [-3.8482, -6.6912, -2.4171], [3.8755, -11.1635, -7.6801], [1.9346, -7.8223, -12.5391], [1.9345, -7.8122, -7.6631], [1.9345, -10.0091, -2.4068], [1.9345, -9.9715, 2.3366], [-0.0036, -13.401, -2.4326], [0.0054, -4.4707, -7.6636], [0.0165, -6.6919, -2.3314], [0.0183, -6.691, 2.3535], [-1.8973, -3.3722, -2.4073], [5.8731, -7.8583, -7.7691], [5.7842, -10.0391, -2.4168], [-1.9428, -14.517, -7.6805], [3.8726, -13.4008, -2.4326], [3.8636, -4.4706, -7.6635], [3.8526, -6.6916, -2.3312], [-3.8874, -11.1585, -7.753], [1.9346, -3.3703, -2.3311], [-5.8036, -7.8395, -7.7528], [0.0014, -8.9587, 7.6893], [-0.0017, -8.9435, -17.7866]]}}, {"defect": "Si vacancy", "stoichiometric": {"effective formation energy, eV": {"r²SCAN": 2.79, "PBEsol": 2.83, "RPBE": 2.45}, "log10 of its share of the sites at 400 °C": {"r²SCAN": -19.3, "PBEsol": -19.4, "RPBE": -16.8}}, "0.2 at.% more Ca": {"effective formation energy, eV": {"r²SCAN": 1.81, "PBEsol": 1.75, "RPBE": 1.64}, "log10 of its share of the sites at 400 °C": {"r²SCAN": -14.9, "PBEsol": -14.5, "RPBE": -13.6}}, "0.2 at.% more Si": {"effective formation energy, eV": {"r²SCAN": 3.29, "PBEsol": 3.25, "RPBE": 2.86}, "log10 of its share of the sites at 400 °C": {"r²SCAN": -21.5, "PBEsol": -21.3, "RPBE": -18.3}}, "r²SCAN relaxation volume": 3.3, "in r²SCAN": {"parts": [{"part": "Si vacancy", "site's multiplicity and symmetry": "6, 3m", "neighbours": {"Si": "3 at 2.49"}, "neighbours in the perfect cell": {"Si": "3 at 2.43"}, "neighbours' mean Bader charges": {"Si": -0.83}}]}}, {"defect": "Ca on Si's site", "stoichiometric": {"effective formation energy, eV": {"r²SCAN": 4.06, "PBEsol": 4.06, "RPBE": 3.69}, "log10 of its share of the sites at 400 °C": {"r²SCAN": -28.7, "PBEsol": -28.3, "RPBE": -25.9}}, "0.2 at.% more Ca": {"effective formation energy, eV": {"r²SCAN": 1.1, "PBEsol": 0.84, "RPBE": 1.25}, "log10 of its share of the sites at 400 °C": {"r²SCAN": -15.5, "PBEsol": -13.5, "RPBE": -16.6}}, "0.2 at.% more Si": {"effective formation energy, eV": {"r²SCAN": 5.54, "PBEsol": 5.34, "RPBE": 4.91}, "log10 of its share of the sites at 400 °C": {"r²SCAN": -35.4, "PBEsol": -33.8, "RPBE": -30.6}}, "r²SCAN relaxation volume": 17.4, "in r²SCAN": {"parts": [{"part": "Ca on Si's site", "site's multiplicity and symmetry": "6, 3m", "neighbours": {"Si": "1 at 2.66, 2 at 2.85, 2 at 3.17", "Ca": "2 at 2.96, 1 at 3.36"}, "Bader charge": 1.15, "Bader volume": 15.3}], "other atoms far off any site, with that distance": [["Ca", 0.91], ["Si", 0.69]]}, "structure": {"elements, in order": "Si63Ca33", "positions": [[1.9345, -5.5385, -9.6768], [1.9346, -14.5184, -4.5762], [-5.8036, -10.0785, -5.549], [-0.0349, -2.2439, -0.3848], [-0.0225, -11.1144, 0.3655], [0.0054, -11.1498, -4.5542], [0.0391, -11.1768, -15.7078], [5.8026, -12.2811, -0.4024], [-1.9648, -7.7907, 0.3817], [-2.0218, -7.8755, -4.6781], [-1.925, -7.8095, -15.6273], [-1.8385, -10.0109, -10.4933], [5.7948, -5.5621, -9.7094], [-1.9572, -10.0534, 5.555], [-1.9475, -10.105, -5.5512], [3.8161, -8.8274, -0.3488], [3.8086, -8.9111, -9.6731], [-3.8753, -4.485, -4.5986], [-3.8674, -13.4498, -5.4937], [-3.8344, -6.7117, -10.4911], [3.8915, -11.1144, 0.3655], [3.8637, -11.1498, -4.5542], [-3.9084, -6.7092, -5.6014], [-5.8036, -12.2874, -0.3998], [1.9346, -8.2206, 0.9683], [1.9345, -7.7016, -4.477], [1.9345, -7.8153, -15.6435], [1.9345, -10.0464, -10.4975], [-5.8037, -5.6012, -9.7324], [1.9346, -10.103, 5.5932], [1.9345, -9.9745, -5.4507], [0.0108, -13.4059, -10.5172], [0.0226, -4.537, 0.1919], [-0.0336, -4.5062, -4.5494], [0.0083, -13.3861, -5.5122], [0.0205, -6.6815, -10.4926], [0.0, -15.6351, -9.7048], [0.0103, -6.7346, 5.5292], [-0.0394, -6.7208, -5.5456], [-1.9335, -12.2812, -0.4024], [-1.9043, -12.2584, -9.7247], [5.8908, -7.8754, -4.678], [-1.9442, -3.3418, -5.521], [-2.0306, -5.5432, -0.3869], [-1.9258, -5.5622, -9.7094], [-1.9119, -14.5211, -4.5514], [5.8166, -10.1049, -5.5511], [-3.8799, -8.9383, -0.4107], [-3.8919, -9.0048, -9.9146], [3.9026, -4.5062, -4.5493], [3.8608, -13.3861, -5.5122], [3.8485, -6.6815, -10.4926], [-3.8691, -11.1675, 0.4016], [-3.8794, -11.2023, -4.5773], [3.9084, -6.7208, -5.5455], [1.9345, -12.2448, -0.3877], [1.9346, -12.2835, -9.7047], [-5.8037, -7.8435, -4.6294], [1.9345, -3.4499, -5.4276], [0.053, -8.8274, -0.3488], [0.0604, -8.9111, -9.673], [0.0061, -8.9526, -14.7049], [-0.0016, -8.9821, 4.6127], [-5.8036, -10.0672, -2.4431], [1.9346, -14.515, -7.6765], [0.0795, -11.1767, -12.5562], [0.0179, -11.1456, -7.6672], [-1.9229, -7.8093, -12.5131], [-1.9815, -7.8556, -7.7837], [-1.9427, -10.066, -2.4152], [-1.9348, -10.0292, 2.4322], [-3.8591, -13.42, -2.3981], [-3.8778, -4.4735, -7.7015], [-3.9486, -6.7091, -2.4498], [3.8512, -11.1456, -7.6672], [1.9345, -7.8151, -12.5391], [1.9345, -7.775, -7.641], [1.9345, -10.018, -2.3845], [1.9346, -10.3687, 2.616], [0.01, -13.3904, -2.4095], [-0.0342, -4.4735, -7.6795], [-0.4741, -6.7272, -2.5902], [-0.0182, -6.7253, 2.426], [-1.9464, -3.3416, -2.4068], [5.8504, -7.8555, -7.7836], [5.8118, -10.0659, -2.4152], [-1.9343, -14.4969, -7.6742], [3.8591, -13.3904, -2.4095], [3.9032, -4.4735, -7.6794], [4.3429, -6.7272, -2.59], [-3.8508, -11.193, -7.6804], [1.9345, -3.3061, -2.3574], [-5.8037, -7.883, -7.7995], [-0.01, -8.9522, 7.7083], [0.0086, -8.9411, -17.8079], [1.9343, -6.3445, -0.9115]]}}, {"defect": "Ca on Si's site", "stoichiometric": {"effective formation energy, eV": {"r²SCAN": 4.15, "PBEsol": 4.18, "RPBE": 3.73}, "log10 of its share of the sites at 400 °C": {"r²SCAN": -28.9, "PBEsol": -28.6, "RPBE": -25.7}}, "0.2 at.% more Ca": {"effective formation energy, eV": {"r²SCAN": 1.19, "PBEsol": 0.95, "RPBE": 1.29}, "log10 of its share of the sites at 400 °C": {"r²SCAN": -15.6, "PBEsol": -13.8, "RPBE": -16.4}}, "0.2 at.% more Si": {"effective formation energy, eV": {"r²SCAN": 5.63, "PBEsol": 5.45, "RPBE": 4.95}, "log10 of its share of the sites at 400 °C": {"r²SCAN": -35.5, "PBEsol": -34.1, "RPBE": -30.4}}, "r²SCAN relaxation volume": 20.3, "in r²SCAN": {"parts": [{"part": "Ca on Si's site", "site's multiplicity and symmetry": "6, 3m", "neighbours": {"Si": "3 at 2.81", "Ca": "3 at 3.18, 1 at 3.31"}, "Bader charge": 1.18, "Bader volume": 16.7}]}}, {"defect": "Si on Ca's site", "stoichiometric": {"effective formation energy, eV": {"r²SCAN": 1.89, "PBEsol": 1.27, "RPBE": 1.62}, "log10 of its share of the sites at 400 °C": {"r²SCAN": -12.5, "PBEsol": -8.2, "RPBE": -10.4}}, "0.2 at.% more Ca": {"effective formation energy, eV": {"r²SCAN": 4.85, "PBEsol": 4.49, "RPBE": 4.05}, "log10 of its share of the sites at 400 °C": {"r²SCAN": -25.7, "PBEsol": -23.1, "RPBE": -19.8}}, "0.2 at.% more Si": {"effective formation energy, eV": {"r²SCAN": 0.41, "PBEsol": 0.0, "RPBE": 0.4}, "log10 of its share of the sites at 400 °C": {"r²SCAN": -5.8, "PBEsol": -2.7, "RPBE": -5.7}}, "r²SCAN relaxation volume": -6.7, "in r²SCAN": {"parts": [{"part": "Si on Ca's site", "neighbours": {"Si": "1 at 2.57, 3 at 2.66"}, "Bader charge": 0.08, "Bader volume": 23.8}], "other atoms far off any site, with that distance": [["Si", 0.7]]}, "structure": {"elements, in order": "Si65Ca31", "positions": [[1.9345, -5.5845, -0.3985], [1.9343, -5.5844, -9.6942], [1.9345, -14.5197, -4.5625], [-5.8038, -10.0519, -5.6898], [0.0103, -2.2177, -0.3908], [-0.0053, -11.1699, 0.4057], [-0.005, -11.1689, -4.558], [-0.0085, -11.1751, -15.631], [5.8094, -12.2828, -0.4043], [-1.9822, -7.8457, 0.3965], [-1.9281, -7.8149, -4.5736], [-1.9376, -7.82, -15.6239], [-1.9258, -10.0692, -10.4979], [5.8054, -5.5796, -9.7002], [-1.9316, -10.048, 5.549], [-1.9358, -10.0421, -5.5253], [3.8882, -8.9344, -0.3914], [3.8657, -8.9393, -9.7002], [-3.8713, -4.4722, -4.5575], [-3.8784, -13.407, -5.5255], [-3.8797, -6.6849, -10.4977], [3.8743, -11.1699, 0.4057], [3.8741, -11.1687, -4.5575], [-3.8607, -6.7077, -5.5245], [-5.8035, -12.219, -0.4729], [1.9342, -7.825, 0.3908], [1.9342, -7.8183, -4.5651], [1.9345, -7.8206, -15.6194], [1.9347, -10.0588, -10.5107], [-5.8038, -5.5295, -9.7101], [1.9349, -10.0595, 5.5328], [1.9346, -10.0488, -5.5175], [0.0582, -13.4363, -10.5795], [-0.0054, -4.4645, 0.3917], [0.0001, -4.4677, -4.5648], [-0.0018, -13.4018, -5.5135], [-0.0008, -6.7017, -10.4986], [0.0068, -15.633, -9.7032], [0.0415, -6.6775, 5.4732], [0.0043, -6.6987, -5.5236], [-1.9404, -12.2827, -0.4043], [-1.887, -12.3134, -9.7104], [5.7967, -7.8143, -4.5738], [-1.9316, -3.3525, -5.5171], [-1.9434, -5.6016, -0.3906], [-1.9365, -5.5795, -9.7007], [-1.9372, -14.5155, -4.5581], [5.8047, -10.0418, -5.5245], [-3.9267, -8.9689, -0.4727], [-3.8636, -8.9317, -9.7157], [3.8689, -4.4675, -4.5651], [3.871, -13.4018, -5.5129], [3.8696, -6.7017, -10.498], [-3.8757, -11.1653, 0.4037], [-3.9107, -11.1453, -4.6337], [3.864, -6.6986, -5.5238], [1.9344, -12.2852, -0.3921], [1.9348, -12.2937, -9.7031], [-5.8039, -7.866, -4.6329], [1.9344, -3.3559, -5.5236], [-0.0196, -8.9344, -0.3913], [0.0033, -8.9393, -9.7008], [0.002, -8.9396, -14.664], [0.0096, -8.9395, 4.582], [-5.8042, -10.0532, -3.1232], [1.9346, -14.5198, -7.6723], [0.013, -11.2131, -12.5257], [0.0088, -11.176, -7.6738], [-1.9399, -7.821, -12.5143], [-1.9312, -7.8166, -7.6815], [-1.9796, -10.0416, -2.4198], [-1.9446, -10.0563, 2.4333], [-3.9008, -13.3694, -2.4199], [-3.8706, -4.4569, -7.6732], [-3.882, -6.7456, -2.4191], [3.8603, -11.1758, -7.6732], [1.9347, -7.822, -12.5185], [1.9342, -7.8182, -7.6725], [1.9342, -10.0462, -2.4078], [1.9346, -10.056, 2.4249], [-0.0036, -13.4008, -2.4123], [-0.0002, -4.4675, -7.6725], [-0.0024, -6.7026, -2.4159], [-0.0371, -6.7232, 2.3661], [-1.9296, -3.3536, -2.4073], [5.8002, -7.8164, -7.6812], [5.8483, -10.0414, -2.4193], [-1.9242, -14.5238, -7.6738], [3.8724, -13.4011, -2.412], [3.8688, -4.4676, -7.6725], [3.8711, -6.7027, -2.4162], [-3.8324, -11.1903, -7.7407], [1.9344, -3.3481, -2.416], [-5.8033, -7.7752, -7.7404], [0.0317, -8.9021, 7.6872], [0.0014, -8.9243, -17.7798]]}}, {"defect": "Ca interstitial", "stoichiometric": {"effective formation energy, eV": {"r²SCAN": 3.96, "PBEsol": 3.61, "RPBE": 3.73}, "log10 of its share of the sites at 400 °C": {"r²SCAN": -28.8, "PBEsol": -25.8, "RPBE": -27.1}}, "0.2 at.% more Ca": {"effective formation energy, eV": {"r²SCAN": 1.99, "PBEsol": 1.46, "RPBE": 2.11}, "log10 of its share of the sites at 400 °C": {"r²SCAN": -19.9, "PBEsol": -15.9, "RPBE": -20.8}}, "0.2 at.% more Si": {"effective formation energy, eV": {"r²SCAN": 4.95, "PBEsol": 4.45, "RPBE": 4.54}, "log10 of its share of the sites at 400 °C": {"r²SCAN": -33.2, "PBEsol": -29.5, "RPBE": -30.2}}, "r²SCAN relaxation volume": 20.4, "in r²SCAN": {"parts": [{"part": "Ca interstitial", "neighbours": {"Si": "3 at 2.63, 3 at 2.97, 1 at 3.08", "Ca": "3 at 2.91"}, "Bader charge": 1.1, "Bader volume": 12.7}]}, "structure": {"elements, in order": "Si64Ca33", "positions": [[1.9307, -5.5866, -0.4027], [1.9164, -5.5949, -9.759], [-5.8052, -10.0534, -5.5307], [0.0001, -2.2288, -0.3796], [0.0, -11.1628, 0.3933], [0.0002, -11.1103, -4.5798], [0.0, -11.2872, -15.6784], [5.813, -12.2805, -0.3817], [-1.9311, -7.8164, 0.3932], [-1.9304, -7.8157, -4.5886], [-1.9887, -7.8499, -15.63], [-1.9394, -10.0956, -10.459], [5.8248, -5.5684, -9.6793], [-1.914, -10.0583, 5.5389], [-1.9444, -10.0407, -5.5428], [3.8735, -8.9378, -0.3797], [3.8744, -8.9384, -9.7133], [-3.8181, -4.4971, -4.5797], [-3.9714, -13.3439, -5.5718], [-3.909, -6.6838, -10.4588], [3.8934, -11.1588, 0.4274], [3.8745, -11.1481, -4.5676], [-3.8645, -6.7159, -5.5429], [-5.813, -12.2806, -0.3817], [1.9313, -7.8164, 0.3931], [1.9301, -7.816, -4.5887], [1.9893, -7.8496, -15.6303], [1.9392, -10.0956, -10.459], [-5.8245, -5.5686, -9.6791], [1.9138, -10.0582, 5.5389], [1.9449, -10.0409, -5.5429], [0.0002, -13.4136, -10.4881], [-0.0001, -4.4714, 0.3932], [0.0003, -4.4725, -4.5887], [-0.0003, -13.3399, -5.5239], [-0.0003, -6.7015, -10.6663], [0.0, -15.6366, -9.6881], [0.0002, -6.7014, 5.5333], [-0.0001, -6.7014, -5.548], [-1.9698, -12.2601, -0.3524], [-1.9312, -12.3122, -9.6792], [5.7878, -7.8329, -4.5676], [-1.9194, -3.3478, -5.5427], [-1.9309, -5.5866, -0.4027], [-1.9165, -5.5949, -9.7583], [-2.1016, -14.4237, -4.6436], [5.8058, -10.0531, -5.5307], [-3.8732, -8.9378, -0.3796], [-3.8746, -8.9385, -9.7133], [3.8183, -4.497, -4.5797], [3.9717, -13.3436, -5.5721], [3.9092, -6.6838, -10.4587], [-3.8934, -11.1588, 0.4273], [-3.8737, -11.1482, -4.5676], [3.864, -6.7159, -5.5429], [1.9698, -12.26, -0.3525], [1.9314, -12.3121, -9.6792], [-5.7882, -7.8333, -4.5676], [1.9199, -3.3475, -5.5429], [0.0001, -8.931, -0.4026], [-0.0001, -8.9145, -9.7583], [0.0005, -9.1281, -14.7504], [-0.0001, -8.9331, 4.5757], [2.1016, -14.4228, -4.6442], [-5.8113, -10.0566, -2.409], [1.9318, -14.5213, -7.6799], [0.0001, -11.1958, -12.4969], [0.0001, -11.1439, -7.6966], [-2.2355, -7.9918, -12.404], [-1.9345, -7.8182, -7.708], [-1.9586, -10.0144, -2.4134], [-1.919, -10.0556, 2.406], [-3.8923, -13.3895, -2.3903], [-3.8472, -4.4802, -7.6965], [-3.8487, -6.7413, -2.4135], [3.874, -11.1539, -7.7004], [2.2355, -7.9917, -12.404], [1.9342, -7.8181, -7.7081], [1.9589, -10.0144, -2.4136], [1.9191, -10.0554, 2.4061], [-0.0001, -13.0557, -2.2977], [0.0001, -4.4679, -7.708], [-0.0001, -6.7014, -2.4291], [0.0002, -6.7014, 2.4194], [-1.8897, -3.3485, -2.4134], [5.7928, -7.8299, -7.7005], [5.8117, -10.0566, -2.409], [-1.9318, -14.5214, -7.6797], [3.8924, -13.3894, -2.3905], [3.8474, -4.4803, -7.6966], [3.8483, -6.7413, -2.4135], [-3.8737, -11.1541, -7.7004], [1.8898, -3.3485, -2.4135], [-5.7929, -7.8302, -7.7004], [0.0, -8.9262, 7.6975], [0.0001, -8.9321, -17.7863], [0.0005, -15.6366, -3.6358]]}}, {"defect": "Si interstitial", "stoichiometric": {"effective formation energy, eV": {"r²SCAN": 2.43, "PBEsol": 1.74, "RPBE": 2.1}, "log10 of its share of the sites at 400 °C": {"r²SCAN": -16.3, "PBEsol": -11.3, "RPBE": -13.9}}, "0.2 at.% more Ca": {"effective formation energy, eV": {"r²SCAN": 3.41, "PBEsol": 2.81, "RPBE": 2.91}, "log10 of its share of the sites at 400 °C": {"r²SCAN": -20.8, "PBEsol": -16.3, "RPBE": -17.0}}, "0.2 at.% more Si": {"effective formation energy, eV": {"r²SCAN": 1.93, "PBEsol": 1.31, "RPBE": 1.69}, "log10 of its share of the sites at 400 °C": {"r²SCAN": -14.1, "PBEsol": -9.5, "RPBE": -12.3}}, "r²SCAN relaxation volume": 10.2, "in r²SCAN": {"parts": [{"part": "Si interstitial", "neighbours": {"Si": "6 at 2.44"}, "Bader charge": -0.45, "Bader volume": 19.0}]}}, {"defect": "Si interstitial", "stoichiometric": {"effective formation energy, eV": {"r²SCAN": 2.41, "PBEsol": 1.78, "RPBE": 2.03}, "log10 of its share of the sites at 400 °C": {"r²SCAN": -15.2, "PBEsol": -10.7, "RPBE": -12.4}}, "0.2 at.% more Ca": {"effective formation energy, eV": {"r²SCAN": 3.4, "PBEsol": 2.86, "RPBE": 2.85}, "log10 of its share of the sites at 400 °C": {"r²SCAN": -19.6, "PBEsol": -15.6, "RPBE": -15.5}}, "0.2 at.% more Si": {"effective formation energy, eV": {"r²SCAN": 1.92, "PBEsol": 1.36, "RPBE": 1.63}, "log10 of its share of the sites at 400 °C": {"r²SCAN": -13.0, "PBEsol": -8.8, "RPBE": -10.8}}, "r²SCAN relaxation volume": 15.8, "in r²SCAN": {"parts": [{"part": "Si interstitial", "neighbours": {"Si": "1 at 2.35, 1 at 2.38, 1 at 2.46, 1 at 2.83, 1 at 2.87", "Ca": "1 at 2.87, 1 at 2.92"}, "Bader charge": -0.59, "Bader volume": 22.3}], "dumbbell": "Si and Si share Si's site, 2.38 Å apart along about ⟨010⟩.", "other atoms far off any site, with that distance": [["Si", 1.36]]}, "structure": {"elements, in order": "Si65Ca32", "positions": [[1.9491, -5.5739, -0.3852], [1.929, -5.5499, -9.7329], [1.9514, -14.5407, -4.5621], [-5.8215, -10.0577, -5.5239], [0.0021, -2.2321, -0.3874], [0.007, -11.1643, 0.4012], [-0.1786, -11.2746, -4.4599], [-0.0079, -11.1734, -15.6418], [5.8189, -12.2788, -0.3863], [-1.9072, -7.8396, 0.373], [-1.9455, -7.791, -4.5612], [-1.9492, -7.8322, -15.6306], [-1.9412, -10.0616, -10.5314], [5.8046, -5.5807, -9.6903], [-1.8884, -10.1081, 5.5576], [-1.9772, -10.0301, -5.5329], [3.835, -8.9546, -0.4603], [3.8579, -8.9416, -9.682], [-3.8731, -4.4689, -4.5712], [-3.8644, -13.4001, -5.5155], [-3.8667, -6.7021, -10.5029], [3.8714, -11.1651, 0.4004], [4.0152, -11.2944, -4.5136], [-3.8753, -6.6985, -5.527], [-5.8034, -12.2833, -0.3968], [1.9393, -7.8176, 0.401], [1.8976, -7.6243, -4.5098], [1.9333, -7.8229, -15.6331], [1.9436, -10.0468, -10.5556], [-5.7994, -5.5817, -9.6913], [1.9455, -10.0454, 5.5315], [1.9607, -11.4023, -5.6532], [-0.0123, -13.4041, -10.532], [0.004, -4.4679, 0.4164], [-0.027, -4.3965, -4.5492], [-0.0027, -13.4505, -5.5337], [-0.0014, -6.6961, -10.5243], [0.0163, -15.6201, -9.6767], [-0.0165, -6.7035, 5.5248], [-0.0246, -6.5899, -5.4976], [-1.9366, -12.2875, -0.3886], [-1.9694, -12.3058, -9.7401], [5.794, -7.8238, -4.5884], [-1.9424, -3.3534, -5.5197], [-1.9387, -5.584, -0.3884], [-1.9324, -5.594, -9.6811], [-1.9623, -14.5559, -4.5534], [5.8053, -10.0486, -5.5563], [-3.8647, -8.9389, -0.4183], [-3.8457, -8.9286, -9.6757], [3.8581, -4.4814, -4.5818], [3.9513, -13.4779, -5.4992], [3.8666, -6.7048, -10.4954], [-3.876, -11.1625, 0.4242], [-3.9132, -11.1755, -4.5519], [3.8726, -6.7023, -5.556], [1.9391, -12.2521, -0.4507], [1.9328, -12.2791, -9.7771], [-5.8124, -7.8204, -4.5816], [1.9263, -3.3418, -5.5219], [0.032, -8.9472, -0.4515], [0.0057, -8.9403, -9.7739], [-0.0063, -8.9414, -14.6883], [0.0032, -8.9461, 4.5847], [0.7629, -0.4074, 14.5638], [-5.8179, -10.049, -2.4287], [1.9508, -14.3915, -7.6273], [-0.0016, -11.17, -12.549], [-0.0368, -11.191, -7.7628], [-1.9394, -7.8326, -12.535], [-1.8129, -7.8686, -7.6237], [-1.9653, -10.0359, -2.411], [-1.9198, -10.0677, 2.4425], [-3.8728, -13.4051, -2.4166], [-3.8688, -4.467, -7.6644], [-3.8752, -6.703, -2.4362], [3.9236, -11.2313, -7.7304], [1.9295, -7.8225, -12.5426], [1.9113, -7.7389, -7.7286], [1.9242, -10.0573, -2.6334], [1.9413, -10.0479, 2.4341], [-0.0021, -13.4389, -2.4114], [-0.0065, -4.4459, -7.6639], [-0.0161, -6.661, -2.4092], [0.0089, -6.7111, 2.4256], [-1.9375, -3.3519, -2.4096], [5.8019, -7.8194, -7.683], [5.812, -10.0514, -2.429], [-1.9353, -14.5214, -7.6612], [3.8936, -13.436, -2.4103], [3.865, -4.4542, -7.6813], [3.8737, -6.6942, -2.4281], [-3.8703, -11.1685, -7.6605], [1.9365, -3.3427, -2.4228], [-5.7898, -7.82, -7.6707], [0.007, -8.9372, 7.6836], [0.0052, -8.9225, -17.7774]]}}], "run_times": ["r²SCAN relaxation of the crystal, and its stresses in each functional, in our DFT code (6 atoms): 189 s on 16 vCPUs (AMD EPYC).", "r²SCAN relaxation in our DFT code, 12 runs (95 to 97 atoms): 13 to 71 s each on 16 vCPUs (AMD EPYC).", "r²SCAN single point, with a search for lower electronic states, in our DFT code, 2 runs (95 to 96 atoms): 95 to 115 s each on 16 vCPUs (AMD EPYC).", "PBEsol single point, with a search for lower electronic states, in our DFT code, 2 runs (95 to 96 atoms): 64 to 67 s each on 16 vCPUs (AMD EPYC).", "RPBE single point, with a search for lower electronic states, in our DFT code, 2 runs (95 to 96 atoms): 70 to 92 s each on 16 vCPUs (AMD EPYC).", "r²SCAN vibrations in our DFT code, 8 runs (95 to 97 atoms): 14 to 202 s each on one H200.", "search for forms on a learned potential, 6 runs (95 to 97 atoms): 36 to 274 s each on 16 vCPUs (AMD EPYC).", "r²SCAN single points on proposed structures in our DFT code, 6 runs (95 to 97 atoms): 28 to 72 s each on 16 vCPUs (AMD EPYC).", "r²SCAN single point, with a search for lower electronic states, in our DFT code, 8 runs (95 to 97 atoms): 12 to 30 s each on one H200.", "PBEsol single point, with a search for lower electronic states, in our DFT code, 8 runs (95 to 97 atoms): 10 to 17 s each on one H200.", "RPBE single point, with a search for lower electronic states, in our DFT code, 8 runs (95 to 97 atoms): 10 to 25 s each on one H200."]}